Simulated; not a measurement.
{"formula": "Zr4Rh3Pt", "space_group": "Pm", "property": "orbital make-up of the electronic states", "method": {"name": "r²SCAN, with Löwdin's projections of the states", "program": "our DFT code", "known_error": "In our tests on 61 crystals, our DFT code and VASP agreed within 0.05 eV on a centre and 1 point on a share nine times in ten, but another choice of orbitals often changes a share by 10 to 60% of itself, and typically moves a centre by 0.1 eV, or by 0.3 for an early metal's d and 0.7 for a metal's p."}, "notes": ["Our DFT code projects the states on free atoms' orbitals, made orthogonal by Löwdin's method, and our own script averages over energy, so counts and shares are approximate.", "A shell's centre is the mean energy of the middle 80% of its filled states, over all its element's atoms, and its marks are the means around their 10% and 90% points. Its count includes its share of the bonds, so a formally empty shell has one too.", "Energies are from the Fermi level, and states are counted down to −12 eV, or −17 for Zr 4d. A shell may have gaps between its marks, so its centre is a mean and needn't be a level. Weight in a distant band can pull a mark far out, and the centre too.", "Densities of states are of both spins, and are converged to about 5%, except beside narrow peaks and in dips. Those at the Fermi level are averaged over about 0.1 eV, so beside a steep edge they take in its tail.", "The rest of the states lies in shells that aren't named, such as most elements' outer s, or in no orbital, as between the atoms. Most metals' empty p shells aren't projected on, so their neighbours' counts and shares take in part of that weight.", "These states are calculated without spin–orbit coupling, which would split Pt 5d."], "structure": {"cell": {"a": 5.359, "b": 4.429, "c": 6.182, "beta": 89.62}, "sites": [["Zr", "1a", 0, 0, 0], ["Zr", "1a", 0.2161, 0, 0.4927], ["Zr", "1b", 0.4954, 0.5, 0.8479], ["Zr", "1b", 0.7157, 0.5, 0.3444], ["Rh", "1a", 0.5303, 0, 0.1229], ["Rh", "1a", 0.68, 0, 0.6251], ["Rh", "1b", 0.1931, 0.5, 0.2177], ["Pt", "1b", 0.0127, 0.5, 0.7156]], "relaxed_in": "r²SCAN", "starting_structure": "a guess, made by putting other elements into another crystal's structure, and relaxing or resizing it with learned potentials"}, "values": {"filled_shells": {"Zr 4d": {"electrons_per_atom": 2.9, "centre_eV": -2.67, "lower_mark_eV": -4.9, "upper_mark_eV": -0.4}, "Rh 4d": {"electrons_per_atom": 8.3, "centre_eV": -2.99, "lower_mark_eV": -4.4, "upper_mark_eV": -1.7}, "Pt 5d": {"electrons_per_atom": 8.9, "centre_eV": -4.27, "lower_mark_eV": -5.1, "upper_mark_eV": -2.3}}, "states_at_the_fermi_level_per_eV_per_atom": 0.75, "mean_states_per_eV_per_atom_in_ranges_from_the_fermi_level": {"−1.5 to 0 eV": 0.56, "−0.3 to 0 eV": 0.51, "0 to 0.3 eV": 0.85, "0 to 1.5 eV": 0.74}, "shares_at_the_fermi_level_percent": {"Zr 4d": 64, "Rh 4d": 14, "Pt 5d": 3, "the rest": 19}, "states_at_the_fermi_level_per_eV_per_atom_of_its_element": {"Zr 4d": 0.96, "Rh 4d": 0.28, "Pt 5d": 0.17}}, "ground_state": {"method": "r²SCAN", "program": "our DFT code", "energy_above_hull_meV_per_atom": 10, "magnetic_order": "none"}, "notes_on_the_results": {"notes": ["Within 1.5 eV of the Fermi level the density of states, per eV and atom and averaged over about 0.1 eV, is highest (1.05) at the upper end of that range. Within 1.5 eV of the Fermi level it is lowest (0.44) at −0.20 eV."]}, "run_times": {"this_property": ["Our DFT code, r²SCAN single point with density of states (8 atoms, 336 k-points, 1,980-point k-mesh for the density of states): 72 s on 16 vCPUs (AMD EPYC)."]}}